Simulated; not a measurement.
{"material": "P4/nmm TaMoN(001) on Pbcn MgTe₂O₅(110)", "family": "metals on semiconductors and insulators", "design": {"substrate": "MgTe2O5", "film": "TaMoN", "fit": 1}, "method": "One abrupt interface between two stoichiometric slabs in vacuum, at 0 K, with the film strained to the substrate. Indices are on the axes of each space group's standard setting. Each crystal was relaxed beforehand in r²SCAN+rVV10 in VASP. The learned potential PET-MAD ranked its faces and endings, and with D3 chose the arrangement, and but for magnetic metals and some other magnets set the film's thinning and inner displacements and each slab's far face, which DFT holds as they are. r²SCAN+rVV10 in our DFT code (PAW, 480 eV, dipole correction) relaxed up to 6 Å on each side of the interface, and the same atoms of each slab alone, for up to three pairs of endings. The values are those of the pair with the highest work of separation less the cost of its two cuts, which is the potential's less what the bare slabs gain in DFT. Band edges are those of the unstrained bulk crystals in HSE06, plus any spin–orbit shift from r²SCAN in VASP, lined up by the atoms' potentials in each slab's middle, and followed to the interface along any field there.", "check_against_measurements": {"summary": "The barriers were compared with published measurements on 249 pairs, whatever face was measured and with a pair's two barriers related by its measured gap, and were 0.45 eV off for electrons and 0.53 for holes (root mean square), with the largest misses on wide gaps. Their differences between two substrates under one metal beat predicting none, though for electrons only narrowly without the gaps of over 5 eV, but those between two metals on one substrate didn't: they were 0.44 eV off against 0.38, though 70% of those measured at 0.2 eV or more had the right sign. The works were compared with those of 62 pairs, mostly from liquid drops on ceramics or glass and then raised by 28% (the median by which the solid metals' calculated surface energies exceed their liquids' measured surface tensions), and were 0.76 J/m² too high on average, most of all on nitrides, SiC and diamond, and their differences were worse than predicting none (1.04 against 0.54 J/m²). The dipole is unchecked. Where two metals' barriers were calculated to differ by 0.65 eV or more, the measured difference was typically a third of that, so a ranking of metals is the calculation's, and may not hold in real contacts. The 25 electron barriers that were calculated at 0.6 eV or less, with 1.5 eV or more for holes, were 0.5 eV too low on average. About a fifth of the library was added after this comparison: most of its magnets, ordered alloys and semimetals, every crystal of over 24 atoms, and those with Pr, Nd or a noble gas. Eleven electron barriers with those metals, seven of them Cr's, were then 0.77 eV off, or 0.43 without Cr on BN, which was 2.2 eV too low. Three more were stopped unfinished.", "properties": {"electron barrier": {"bar": "missed, with an error in a change of substrate of 0.63 eV, against a bar of 0.40 and 1.31 for predicting no change", "least_change_taken_as_resolved": "0.65 eV"}, "hole barrier": {"bar": "missed, with an error in a change of substrate of 0.80 eV, against a bar of 0.40 and 1.71 for predicting no change", "least_change_taken_as_resolved": "0.8 eV"}}, "failed": {"a barrier's change between two metals on one substrate": "an error of 0.44 eV, against a bar of 0.40 and 0.38 for predicting no change", "work of separation": "an error in a change of 1.04 J/m², against a bar of 0.45 and 0.54 for predicting no change"}}, "known_limit": "Against measurements of liquid metals on crystals with a gap, this method's works of separation did worse than predicting no change. They are those of ideal, clean faces, and can be many times the measured ones, above all on diamond, SiC and nitrides.", "warnings": ["Only those faces of MgTe₂O₅ that have small cells were tried, so it may have one of lower energy.", "Nothing tests how far the two crystals would react in time, or whether this interface could be grown. Other faces, endings or oxygen contents can give very different values."], "caution": "Some of these results are doubtful; see the notes after them.", "substrate": {"formula": "MgTe2O5", "space_group": "Pbcn", "lattice_lengths_A": [7.217, 10.587, 5.939], "face": "(110)", "cells_in_the_ending": 1, "outer_planes_before_relaxing": "Mg₂O₂, O₂ at 0.4 Å, Te₂O₂ at 1.2 Å, O₄ at 2.4 Å (the cut goes through a plane of Mg₂O₄, and leaves it partly filled, with Mg₂O₂)", "on_the_relaxed_bare_face": "each element's outermost atom lies at a depth of 0.0 Å for O, 0.6 Å for Mg and 0.8 Å for Te", "hse06_gap_eV": 3.27, "r2scan_rvv10_gap_without_spin_orbit_coupling_eV": 2.68, "spin_orbit_coupling_included": true, "bare_ionisation_energy_eV": 6.46, "bare_electron_affinity_eV": 3.19}, "film": {"formula": "TaMoN", "space_group": "P4/nmm", "lattice_lengths_A": [3.072, 3.072, 7.81], "face": "(001)", "cells_in_the_ending": 1, "outer_planes_before_relaxing": "N, Ta at 0.3 Å, Mo at 2.2 Å", "on_the_relaxed_bare_face": "each element's outermost atom lies at a depth of 0.0 Å for N, 0.4 Å for Ta and 2.2 Å for Mo", "note": "The lattice lengths are the unstrained crystal's, and the bare levels the strained film's.", "bare_work_function_eV": 2.8}, "fit": "8 cells of TaMoN(001) on 1 of MgTe₂O₅(110), with [100] along [001], in 76.1 Å² and 224 atoms; the film is strained by +4.3% and −3.3% in the plane and −0.2% along its normal", "values": {"electron_barrier_eV": 1.35, "hole_barrier_eV": 1.92, "work_of_separation_J_per_m2": 1.34, "shortest_distance_across_A": 1.88, "interface_dipole_eV": -1.74}, "standard_errors": {}, "definitions": {"electron_barrier_eV": "The substrate's conduction edge less the Fermi level.", "hole_barrier_eV": "The Fermi level less the substrate's valence edge.", "work_of_separation_J_per_m2": "The energy to part the interface into two relaxed slabs, with the film still strained.", "shortest_distance_across_A": "The shortest distance between an atom of the substrate and one of the film.", "interface_dipole_eV": "How far joining raises the film's levels against the substrate's, from where a common vacuum level puts them."}, "search": ["the learned potential PET-MAD, with D3's dispersion, relaxed 32 placings, and has a work of separation of 1.25 J/m² for this one", "MgTe₂O₅ ends, before relaxing and in one cell of its face, in Mg₂O₂, O₂ at 0.4 Å, Te₂O₂ at 1.2 Å, O₄ at 2.4 Å (the cut goes through a plane of Mg₂O₄, and leaves it partly filled, with Mg₂O₂)", "TaMoN ends, before relaxing and in one cell of its face, in N, Ta at 0.3 Å, Mo at 2.2 Å"], "other_endings": [], "bonding": "shortest distance across 1.88 Å (Ta–O, the film's atom first); contacts within 1.17 times their covalent radii and 0.7 Å of both atoms' shortest: Ta–O 5.3 per nm² at 1.88–2.18 Å, N–Mg 2.6 per nm² at 2.31–2.40 Å", "structure": {"cell_A": [[5.939, 0.0, 0.0], [0.0, 12.813, 0.0], [0.0, 0.0, 53.76]], "symbols": "O O Mg Mg O O Te Te O O O O O O Te Te Te Te O O O O O O Te Te O O Mg Mg O O O O Mg Mg O O Te Te O O O O O O Te Te Te Te O O O O O O Te Te O O Mg Mg O O O O Mg Mg O O Te Te O O O O O O Te Te Te Te O O O O O O Te Te O O Mg Mg O O O O Mg Mg O O Te Te O O O O O O Te Te Te Te O O O O O O Te Te O O Mg Mg O O N Ta Mo Mo Ta N N Ta Mo Mo Ta N N Ta Mo Mo Ta N N Ta Mo Mo Ta N N Ta Mo Mo Ta N N Ta Mo Mo Ta N N Ta Mo Mo Ta N N Ta Mo Mo Ta N N Ta Mo Mo Ta N N Ta Mo Mo Ta N N Ta Mo Mo Ta N N Ta Mo Mo Ta N N Ta Mo Mo Ta N N Ta Mo Mo Ta N N Ta Mo Mo Ta N N Ta Mo Mo Ta N", "substrate_atoms": 128, "positions_from_the_learned_potential_A": [[4.53, 12.15, 7.13], [4.38, 5.75, 7.13], [4.42, 3.89, 7.73], [4.49, 10.3, 7.73], [3.87, 8.57, 7.16], [5.03, 2.16, 7.16], [5.6, 0.61, 7.97], [3.31, 7.01, 7.97], [2.67, 3.51, 8.53], [0.3, 9.92, 8.53], [5.15, 4.28, 9.55], [3.75, 10.68, 9.55], [4.3, 7.09, 9.67], [4.62, 0.67, 9.67], [0.03, 5.9, 10.02], [2.93, 12.3, 10.02], [0.07, 9.75, 10.35], [2.9, 3.34, 10.35], [1.45, 8.35, 10.57], [1.52, 1.95, 10.57], [1.12, 11.24, 10.85], [1.85, 4.83, 10.86], [3.29, 12.26, 11.85], [5.62, 5.85, 11.85], [0.04, 2.2, 11.89], [2.93, 8.61, 11.89], [2.66, 6.96, 12.71], [0.31, 0.55, 12.71], [1.48, 11.7, 12.83], [1.48, 5.3, 12.83], [1.09, 3.22, 13.09], [1.88, 9.63, 13.09], [4.85, 8.35, 13.25], [4.06, 1.95, 13.25], [4.45, 12.69, 13.51], [4.45, 6.28, 13.51], [3.26, 4.61, 13.66], [5.64, 11.01, 13.66], [5.9, 9.35, 14.43], [3.0, 2.94, 14.43], [2.67, 12.17, 14.45], [0.3, 5.76, 14.45], [4.85, 0.4, 15.53], [4.06, 6.8, 15.53], [4.45, 3.22, 15.78], [4.45, 9.63, 15.78], [5.9, 1.86, 16.02], [3.0, 8.27, 16.02], [0.03, 5.65, 16.28], [2.94, 12.06, 16.28], [1.48, 4.29, 16.52], [1.48, 10.7, 16.52], [1.09, 7.12, 16.78], [1.88, 0.71, 16.78], [3.26, 8.16, 17.85], [5.64, 1.75, 17.85], [0.03, 10.98, 17.87], [2.94, 4.57, 17.87], [2.67, 2.91, 18.64], [0.3, 9.31, 18.64], [1.48, 7.64, 18.8], [1.48, 1.23, 18.8], [1.09, 11.97, 19.05], [1.88, 5.57, 19.05], [4.85, 4.29, 19.22], [4.06, 10.7, 19.22], [4.45, 8.62, 19.47], [4.45, 2.22, 19.47], [3.26, 0.54, 19.63], [5.64, 6.95, 19.63], [5.9, 5.28, 20.4], [3.0, 11.69, 20.4], [2.67, 8.1, 20.41], [0.3, 1.7, 20.41], [4.85, 9.14, 21.49], [4.06, 2.74, 21.49], [4.45, 11.97, 21.75], [4.45, 5.56, 21.75], [5.9, 10.61, 21.98], [3.0, 4.2, 21.98], [0.03, 1.59, 22.25], [2.94, 7.99, 22.25], [1.48, 0.23, 22.48], [1.48, 6.64, 22.48], [1.09, 3.05, 22.74], [1.88, 9.46, 22.74], [3.26, 4.09, 23.82], [5.64, 10.5, 23.82], [0.03, 6.91, 23.83], [2.94, 0.51, 23.83], [2.67, 11.65, 24.6], [0.3, 5.25, 24.6], [1.48, 3.57, 24.76], [1.48, 9.98, 24.76], [1.09, 7.91, 25.01], [1.88, 1.5, 25.01], [4.85, 0.22, 25.18], [4.06, 6.63, 25.18], [4.43, 4.53, 25.37], [4.48, 10.94, 25.36], [3.26, 9.3, 25.58], [5.65, 2.89, 25.59], [0.03, 1.22, 26.33], [2.94, 7.62, 26.33], [2.62, 3.95, 26.46], [0.36, 10.36, 26.46], [4.73, 5.03, 27.37], [4.18, 11.42, 27.36], [4.43, 7.9, 27.72], [4.47, 1.49, 27.73], [5.78, 6.52, 27.91], [3.13, 0.11, 27.9], [5.82, 10.39, 28.26], [3.08, 3.98, 28.27], [1.6, 9.01, 28.69], [1.39, 2.59, 28.69], [0.79, 11.93, 28.81], [2.15, 5.51, 28.8], [3.44, 12.6, 29.7], [5.47, 6.22, 29.71], [0.38, 2.56, 30.31], [2.62, 8.96, 30.29], [1.71, 7.54, 31.16], [1.33, 1.14, 31.16], [1.74, 12.18, 30.53], [1.23, 5.78, 30.54], [1.42, 3.94, 31.14], [1.6, 10.34, 31.14], [4.49, 10.55, 46.63], [0.04, 12.15, 46.27], [4.49, 10.55, 44.45], [0.04, 12.15, 42.97], [4.5, 10.56, 41.13], [0.04, 12.16, 40.8], [4.5, 10.56, 38.89], [0.04, 12.16, 38.56], [4.49, 10.56, 36.71], [0.05, 12.15, 35.23], [4.51, 10.57, 33.43], [0.02, 12.14, 33.04], [4.49, 7.35, 46.63], [0.04, 8.95, 46.27], [4.49, 7.35, 44.45], [0.04, 8.95, 42.97], [4.5, 7.35, 41.13], [0.04, 8.95, 40.8], [4.5, 7.35, 38.89], [0.04, 8.95, 38.56], [4.49, 7.34, 36.71], [0.05, 8.95, 35.26], [4.52, 7.33, 33.42], [0.01, 8.94, 33.11], [4.49, 4.14, 46.63], [0.04, 5.75, 46.27], [4.49, 4.14, 44.45], [0.04, 5.75, 42.97], [4.5, 4.15, 41.13], [0.04, 5.75, 40.8], [4.5, 4.15, 38.89], [0.04, 5.75, 38.56], [4.5, 4.15, 36.71], [0.06, 5.75, 35.21], [4.48, 4.16, 33.43], [0.04, 5.76, 32.99], [4.49, 0.94, 46.63], [0.04, 2.54, 46.27], [4.49, 0.94, 44.45], [0.04, 2.54, 42.97], [4.5, 0.95, 41.13], [0.04, 2.55, 40.8], [4.5, 0.95, 38.89], [0.04, 2.55, 38.56], [4.49, 0.94, 36.71], [0.05, 2.55, 35.25], [4.47, 0.92, 33.43], [5.92, 2.55, 33.08], [1.52, 10.55, 46.63], [3.01, 12.15, 46.27], [1.52, 10.55, 44.45], [3.01, 12.15, 42.97], [1.53, 10.56, 41.13], [3.01, 12.16, 40.8], [1.53, 10.56, 38.89], [3.01, 12.16, 38.56], [1.52, 10.56, 36.73], [2.99, 12.15, 35.22], [1.52, 10.52, 33.3], [3.01, 12.16, 33.0], [1.52, 7.35, 46.63], [3.01, 8.95, 46.27], [1.52, 7.35, 44.45], [3.01, 8.95, 42.97], [1.53, 7.35, 41.13], [3.01, 8.95, 40.8], [1.53, 7.35, 38.89], [3.01, 8.95, 38.56], [1.53, 7.34, 36.73], [3.0, 8.95, 35.25], [1.55, 7.38, 33.3], [3.07, 8.96, 33.07], [1.52, 4.14, 46.63], [3.01, 5.75, 46.27], [1.52, 4.14, 44.45], [3.01, 5.75, 42.97], [1.53, 4.15, 41.13], [3.01, 5.75, 40.8], [1.53, 4.15, 38.89], [3.01, 5.75, 38.56], [1.52, 4.15, 36.73], [2.99, 5.75, 35.23], [1.53, 4.11, 33.29], [3.03, 5.74, 33.04], [1.52, 0.94, 46.63], [3.01, 2.54, 46.27], [1.52, 0.94, 44.45], [3.01, 2.54, 42.97], [1.53, 0.95, 41.13], [3.01, 2.55, 40.8], [1.53, 0.95, 38.89], [3.01, 2.55, 38.56], [1.52, 0.94, 36.73], [2.99, 2.54, 35.26], [1.5, 0.98, 33.3], [3.04, 2.54, 33.1]], "relaxed_positions_A": [[4.53, 12.15, 7.13], [4.38, 5.75, 7.13], [4.42, 3.89, 7.73], [4.49, 10.3, 7.73], [3.87, 8.57, 7.16], [5.03, 2.16, 7.16], [5.6, 0.61, 7.97], [3.31, 7.01, 7.97], [2.67, 3.51, 8.53], [0.3, 9.92, 8.53], [5.15, 4.28, 9.55], [3.75, 10.68, 9.55], [4.3, 7.09, 9.67], [4.62, 0.67, 9.67], [0.03, 5.9, 10.02], [2.93, 12.3, 10.02], [0.07, 9.75, 10.35], [2.9, 3.34, 10.35], [1.45, 8.35, 10.57], [1.52, 1.95, 10.57], [1.12, 11.24, 10.85], [1.85, 4.83, 10.86], [3.29, 12.26, 11.85], [5.62, 5.85, 11.85], [0.04, 2.2, 11.89], [2.93, 8.61, 11.89], [2.66, 6.96, 12.71], [0.31, 0.55, 12.71], [1.48, 11.7, 12.83], [1.48, 5.3, 12.83], [1.09, 3.22, 13.09], [1.88, 9.63, 13.09], [4.85, 8.35, 13.25], [4.06, 1.95, 13.25], [4.45, 12.69, 13.51], [4.45, 6.28, 13.51], [3.26, 4.61, 13.66], [5.64, 11.01, 13.66], [5.9, 9.35, 14.43], [3.0, 2.94, 14.43], [2.67, 12.17, 14.45], [0.3, 5.76, 14.45], [4.85, 0.4, 15.53], [4.06, 6.8, 15.53], [4.45, 3.22, 15.78], [4.45, 9.63, 15.78], [5.9, 1.86, 16.02], [3.0, 8.27, 16.02], [0.03, 5.65, 16.28], [2.94, 12.06, 16.28], [1.48, 4.29, 16.52], [1.48, 10.7, 16.52], [1.09, 7.12, 16.78], [1.88, 0.71, 16.78], [3.26, 8.16, 17.85], [5.64, 1.75, 17.85], [0.03, 10.98, 17.87], [2.94, 4.57, 17.87], [2.67, 2.91, 18.64], [0.3, 9.31, 18.64], [1.48, 7.64, 18.8], [1.48, 1.23, 18.8], [1.09, 11.97, 19.05], [1.88, 5.57, 19.05], [4.85, 4.29, 19.22], [4.06, 10.7, 19.22], [4.45, 8.62, 19.47], [4.45, 2.22, 19.47], [3.26, 0.54, 19.63], [5.64, 6.95, 19.63], [5.9, 5.28, 20.4], [3.0, 11.69, 20.4], [2.67, 8.1, 20.41], [0.3, 1.7, 20.41], [4.85, 9.14, 21.49], [4.06, 2.74, 21.49], [4.45, 11.97, 21.75], [4.45, 5.56, 21.75], [5.9, 10.61, 21.98], [3.0, 4.2, 21.98], [0.03, 1.59, 22.25], [2.94, 7.99, 22.25], [1.48, 0.23, 22.48], [1.48, 6.64, 22.48], [1.09, 3.05, 22.74], [1.88, 9.46, 22.74], [3.26, 4.09, 23.82], [5.64, 10.5, 23.82], [0.03, 6.91, 23.83], [2.94, 0.51, 23.83], [2.67, 11.65, 24.6], [0.3, 5.25, 24.6], [1.48, 3.57, 24.76], [1.48, 9.98, 24.76], [1.09, 7.91, 25.01], [1.88, 1.5, 25.01], [4.85, 0.22, 25.18], [4.06, 6.63, 25.18], [4.41, 4.55, 25.51], [4.48, 10.93, 25.36], [3.28, 9.27, 25.52], [5.62, 2.89, 25.59], [-0.03, 1.24, 26.38], [2.96, 7.63, 26.34], [2.6, 3.9, 26.45], [0.42, 10.44, 26.42], [4.71, 5.11, 27.52], [4.2, 11.34, 27.33], [4.33, 7.97, 27.74], [4.39, 1.44, 27.68], [5.77, 6.58, 27.96], [3.12, -0.01, 27.86], [5.92, 10.39, 28.21], [2.73, 3.85, 28.31], [1.79, 9.2, 28.54], [1.2, 2.54, 28.55], [0.72, 11.99, 28.8], [1.72, 5.41, 28.6], [3.42, 12.42, 29.61], [5.55, 6.63, 29.8], [0.3, 2.45, 30.41], [2.95, 9.12, 30.02], [2.22, 7.62, 30.9], [1.91, 1.44, 30.94], [1.66, 12.34, 30.51], [1.3, 5.89, 30.51], [2.33, 4.33, 31.02], [2.0, 10.45, 30.98], [5.19, 10.71, 46.37], [0.74, 12.31, 46.01], [5.19, 10.71, 44.19], [0.73, 12.31, 42.71], [5.19, 10.71, 40.87], [0.74, 12.32, 40.54], [5.19, 10.71, 38.63], [0.74, 12.32, 38.3], [5.19, 10.73, 36.44], [0.74, 12.32, 34.93], [5.18, 10.72, 33.16], [0.71, 12.29, 32.72], [5.19, 7.5, 46.37], [0.74, 9.11, 46.01], [5.19, 7.51, 44.19], [0.73, 9.11, 42.71], [5.19, 7.51, 40.87], [0.74, 9.11, 40.54], [5.19, 7.51, 38.63], [0.74, 9.11, 38.3], [5.19, 7.5, 36.45], [0.73, 9.11, 35.01], [5.2, 7.5, 33.15], [0.7, 9.1, 32.88], [5.19, 4.3, 46.37], [0.74, 5.9, 46.01], [5.19, 4.3, 44.19], [0.73, 5.91, 42.71], [5.19, 4.31, 40.87], [0.74, 5.91, 40.54], [5.19, 4.31, 38.63], [0.74, 5.91, 38.3], [5.2, 4.31, 36.44], [0.75, 5.91, 34.95], [5.2, 4.33, 33.16], [0.73, 5.95, 32.75], [5.19, 1.1, 46.37], [0.74, 2.7, 46.01], [5.19, 1.1, 44.19], [0.73, 2.7, 42.71], [5.19, 1.1, 40.87], [0.74, 2.71, 40.54], [5.19, 1.1, 38.63], [0.74, 2.71, 38.3], [5.19, 1.1, 36.44], [0.73, 2.7, 34.98], [5.14, 1.05, 33.1], [6.64, 2.73, 32.84], [2.22, 10.71, 46.37], [3.71, 12.31, 46.01], [2.22, 10.71, 44.19], [3.7, 12.31, 42.71], [2.22, 10.71, 40.87], [3.71, 12.32, 40.54], [2.22, 10.71, 38.63], [3.71, 12.32, 38.3], [2.22, 10.72, 36.45], [3.69, 12.32, 34.96], [2.21, 10.67, 33.09], [3.69, 12.3, 32.77], [2.22, 7.5, 46.37], [3.71, 9.11, 46.01], [2.22, 7.51, 44.19], [3.7, 9.11, 42.71], [2.22, 7.51, 40.87], [3.71, 9.11, 40.54], [2.22, 7.51, 38.63], [3.71, 9.11, 38.3], [2.22, 7.51, 36.45], [3.7, 9.12, 34.98], [2.24, 7.53, 33.08], [3.74, 9.11, 32.8], [2.22, 4.3, 46.37], [3.71, 5.9, 46.01], [2.22, 4.3, 44.19], [3.7, 5.91, 42.71], [2.22, 4.31, 40.87], [3.71, 5.91, 40.54], [2.22, 4.31, 38.63], [3.71, 5.91, 38.3], [2.22, 4.31, 36.45], [3.71, 5.92, 35.0], [2.31, 4.31, 32.9], [3.75, 5.95, 32.85], [2.22, 1.1, 46.37], [3.71, 2.7, 46.01], [2.22, 1.1, 44.19], [3.7, 2.7, 42.71], [2.22, 1.1, 40.87], [3.71, 2.71, 40.54], [2.22, 1.1, 38.63], [3.71, 2.71, 38.3], [2.22, 1.1, 36.45], [3.71, 2.7, 35.0], [2.2, 1.2, 33.03], [3.76, 2.7, 32.85]], "largest_force_eV_per_A": 0.06}, "notes_on_the_results": {"warnings": ["MgTe₂O₅'s bare levels, and so the dipole, are those of its partly filled plane, and may be far from a real surface's. So may the line-up, where the crystals hardly bond.", "The joined cell has rearranged, moving an atom of O in MgTe₂O₅ by 1.7 Å, and another search could end elsewhere.", "The crystals have begun to react or mix, and the values include that. These atoms have lost at least half of their shortest bonds to their own crystal, and are bonded to the other: 1 O of MgTe₂O₅ (from Te to Ta)."]}, "run_times": ["structure search with the learned potential PET-MAD and D3 (224 atoms): 523 s on 16 vCPUs (AMD EPYC).", "r²SCAN+rVV10 potentials and edges of a bulk crystal in our DFT code (32 atoms): 8 s on 16 vCPUs (AMD EPYC).", "HSE06 band edges of a bulk crystal in our DFT code (32 atoms): 12 s on 60 vCPUs (AMD EPYC).", "r²SCAN+rVV10 relaxation of a slab in our DFT code, 5 runs (96 to 224 atoms): 73 to 3,761 s each on 16 vCPUs (Intel Xeon).", "r²SCAN+rVV10 single point of a slab in our DFT code (224 atoms): 690 s on 60 vCPUs (Intel Xeon).", "r²SCAN+rVV10 single point of a slab in our DFT code, 2 runs (96 to 128 atoms): 70 to 375 s each on 16 vCPUs (Intel Xeon)."]}